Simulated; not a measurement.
{"subject": "Diffusion of O as an interstitial along the Σ3 (112)[1-10] symmetric tilt boundary of Al3Sc (L12)", "series": ["Interstitials diffusing along the Σ3 (112)[1-10] symmetric tilt boundary of Al3Sc (L12), in which the moving element changes", "Diffusion of O as an interstitial along grain boundaries of Al3Sc (L12), in which the boundary changes"], "method": "Plane-wave PAW r²SCAN, at a cutoff of 540 eV, with no spin–orbit coupling, zero-point energy, tunnelling or entropy. The periodic cell has 240 sites and one defect, 13.6 Å from its images. Its size is fixed, as are the atoms at its second boundary, 12.8 Å away. The perfect crystal's cell has 108 sites, and meshes that are about as dense. A learned potential proposed the defect's forms and the hops between them, some of several atoms at once, within about 4.5 Å of the boundary. An optimiser of ours then relaxed on r²SCAN's forces the forms that might be lowest, and the forms and saddles of the lowest routes, aiming at 0.03 eV/Å, on 2 k-points and with a Gaussian smearing of 0.25 eV. Those runs had no spin. Hops in which atoms pass from site to site in a ring round the cell, or that take an antisite about half its width from the rest of the defect, were left out. Each relaxed hop was traced from end to end, in steps that move no atom by more than about 1 Å, so a short one may have no points but its ends and its top. No frequencies were calculated. Each energy is a single point on 15 k-points, with a search for lower electronic states, extrapolated from a smearing of 0.15 eV. There the program solves a few k-points and interpolates to the rest, and the search's trials take a coarser mesh. The other methods are such single points on r²SCAN's deciding structures, on 15 k-points, scaled to their own volume of Al3Sc: PBEsol (510 eV, lengths × 0.9961) and RPBE (510 eV, lengths × 1.0128). Lengths, charges and moments are r²SCAN's. A route is a chain of hops that carries O on without end, at least partly along the named direction, and its migration barrier is its highest point over that defect's lowest form. Each migration barrier counts from the lowest state in its own cell, so where the boundary binds the mover it can have a higher one than the crystal and still carry more.", "known_errors": "In random cases without a gap, a second search, twice as hard and on another potential, changed the easiest direction's value by 0.03 eV on average (2% of the mean value), and by over 0.1 eV in 4 of 32, and the other direction's by 0.02 eV on average (1% of the mean value), and by over 0.1 eV in 3 of 32. In tests, mostly of metals' grain boundaries, a new search in a cell of about twice the area changed the easiest direction's value by 0.15 eV on average (8% of the mean value), and by over 0.1 eV in 7 of 12, and the other direction's by 0.13 eV on average (6% of the mean value), and by over 0.1 eV in 3 of 11. One ordered boundary or interface at 0 K isn't a real one, which is more disordered and has many routes.", "lab_check": "Too few measurements could be compared to pass or fail our migration barriers in conducting compounds. The mean error of r²SCAN was 1.56 eV for 3 loosely measured activation energies of guests in films of TiN (205% of their size, with all of ours too high). Such measurements disagree widely, and a film may have open gaps between its grains.", "clean_boundary": {"method": "r²SCAN", "crystal": "L12", "sigma": 3, "disorientation_deg": 60.0, "energy_J_m2": 0.94, "excess_volume_A": 0.29, "roomiest_hole_radius_A": 2.17, "roomiest_hole_radius_in_the_bulk_A": 2.04, "repeat_in_coincidence_cells": 2, "found_by": "A search of 9,263 trials on interatomic potentials, ranked by the learned PET-MAD, varied the grains' slide, the boundary's number of atoms and its repeat, at the crystal's composition. r²SCAN relaxed the lowest candidates, and this is the lowest of those that ended soundly, or the simplest that ties with it. Another form lies within 3% of its energy.", "parted_faces": "That work of separation is to the faces that its cut leaves. "}, "in_the_perfect_crystal": [{"defect": "O as an interstitial", "searched": {"PET-MAD": {"starts": 25, "forms": 2, "paths": 33}, "r²SCAN": {"forms": 2, "paths": 3, "further_tops_looked_at": 2}}, "forms": [{"form": "A", "O": {"neighbours_A": {"Al": [1.82, 1.82, 1.82], "Sc": [2.12]}, "next_atom_beyond_those_A": 3.19, "Voronoi_volume_A3": 10.5, "Bader_charge_e": -1.87}, "over_the_lowest_form_eV": {"r²SCAN": 0.0}}, {"form": "B", "O": {"neighbours_A": {"Al": [1.76, 1.76], "Sc": [2.21, 2.21]}, "next_atom_beyond_those_A": 2.9, "Voronoi_volume_A3": 10.5, "Bader_charge_e": -1.8}, "over_the_lowest_form_eV": {"r²SCAN": 0.34}}], "main_hops": [{"hop": 1, "between_forms": ["A", "B"], "atoms_that_move_A": [["O", 1.13]], "O_at_the_top": {"neighbours_A": {"Al": [1.76, 1.76]}, "next_atom_beyond_those_A": 2.16, "Voronoi_volume_A3": 10.7, "Bader_charge_e": -1.82}, "top_over_its_two_ends_eV": {"r²SCAN": [0.46, 0.12]}, "top_over_the_lowest_form_eV": {"r²SCAN": 0.46}}, {"hop": 2, "between_forms": ["A", "B"], "atoms_that_move_A": [["O", 2.09]], "O_at_the_top": {"neighbours_A": {"Al": [1.82, 2.06, 2.07], "Sc": [2.18, 2.18]}, "next_atom_beyond_those_A": 2.62, "Voronoi_volume_A3": 9.7, "Bader_charge_e": -1.87}, "top_over_its_two_ends_eV": {"r²SCAN": [0.59, 0.25]}, "top_over_the_lowest_form_eV": {"r²SCAN": 0.59}}], "lowest_route_in_any_direction": {"hops_in_a_repeat": 4, "repeat_A": 4.09, "highest_hop": 2, "migration_barrier_eV": {"r²SCAN": 0.59, "PBEsol": 0.43, "RPBE": 0.52}}}], "at_the_boundary": [{"defect": "O as an interstitial", "searched": {"PET-MAD": {"starts": 174, "forms": 94, "paths": 811}, "r²SCAN": {"forms": 24, "paths": 25, "further_tops_looked_at": 27}}, "forms": [{"form": "A", "O": {"height_A": 0.5, "neighbours_A": {"Al": [1.82, 1.82], "Sc": [2.08, 2.12]}, "next_atom_beyond_those_A": 3.28, "Voronoi_volume_A3": 11.7}, "over_the_lowest_form_eV": {"r²SCAN": 0.0}}, {"form": "B", "O": {"height_A": 0.75, "neighbours_A": {"Al": [1.84, 1.86], "Sc": [2.07, 2.11]}, "next_atom_beyond_those_A": 3.18, "Voronoi_volume_A3": 11.5, "Bader_charge_e": -1.74}, "over_the_lowest_form_eV": {"r²SCAN": 0.51}}, {"form": "C", "O": {"height_A": 1.73, "neighbours_A": {"Al": [1.84, 1.85], "Sc": [2.1, 2.12]}, "next_atom_beyond_those_A": 3.17, "Voronoi_volume_A3": 11.6, "Bader_charge_e": -1.74}, "over_the_lowest_form_eV": {"r²SCAN": 0.56}}, {"form": "D", "O": {"height_A": 0.28, "neighbours_A": {"Al": [1.86, 1.94, 1.98], "Sc": [2.09]}, "next_atom_beyond_those_A": 2.86, "Voronoi_volume_A3": 11.4, "Bader_charge_e": -1.81}, "over_the_lowest_form_eV": {"r²SCAN": 0.83}}, {"form": "E", "O": {"height_A": 1.51, "neighbours_A": {"Al": [1.81, 1.86], "Sc": [2.12, 2.21]}, "next_atom_beyond_those_A": 3.07, "Voronoi_volume_A3": 11.7, "Bader_charge_e": -1.74, "moment_muB": 0.01}, "over_the_lowest_form_eV": {"r²SCAN": 0.83}}, {"form": "F", "O": {"height_A": 2.45, "neighbours_A": {"Al": [1.83, 1.84], "Sc": [2.11, 2.15]}, "next_atom_beyond_those_A": 3.1, "Voronoi_volume_A3": 11.5}, "over_the_lowest_form_eV": {"r²SCAN": 0.86}}, {"form": "G", "O": {"height_A": 0.8, "neighbours_A": {"Al": [1.84, 1.91], "Sc": [2.12, 2.22]}, "next_atom_beyond_those_A": 2.86, "Voronoi_volume_A3": 12.0}, "over_the_lowest_form_eV": {"r²SCAN": 0.93}}, {"form": "H", "O": {"height_A": 1.04, "neighbours_A": {"Al": [1.9, 1.95, 1.98], "Sc": [2.22, 2.27]}, "next_atom_beyond_those_A": 2.87, "Voronoi_volume_A3": 10.4}, "over_the_lowest_form_eV": {"r²SCAN": 0.95}}, {"form": "I", "O": {"height_A": 0.75, "neighbours_A": {"Al": [1.84, 1.84, 1.86], "Sc": [2.17]}, "next_atom_beyond_those_A": 2.9, "Voronoi_volume_A3": 11.1}, "over_the_lowest_form_eV": {"r²SCAN": 0.97}}, {"form": "J", "O": {"height_A": 2.83, "neighbours_A": {"Al": [1.83, 1.85, 1.86], "Sc": [2.1]}, "next_atom_beyond_those_A": 3.02, "Voronoi_volume_A3": 10.5}, "over_the_lowest_form_eV": {"r²SCAN": 1.08}}, {"form": "K", "O": {"height_A": 4.13, "neighbours_A": {"Al": [1.77, 1.78], "Sc": [2.1, 2.14]}, "next_atom_beyond_those_A": 2.86, "Voronoi_volume_A3": 10.6, "Bader_charge_e": -1.78}, "over_the_lowest_form_eV": {"r²SCAN": 1.12}}, {"form": "L", "O": {"height_A": 3.07, "neighbours_A": {"Al": [1.83, 1.92, 2.19], "Sc": [2.13, 2.14]}, "next_atom_beyond_those_A": 2.75, "Voronoi_volume_A3": 9.7}, "over_the_lowest_form_eV": {"r²SCAN": 1.33}}, {"form": "M", "O": {"height_A": 4.43, "neighbours_A": {"Al": [1.8, 1.81], "Sc": [2.13, 2.14]}, "next_atom_beyond_those_A": 2.74, "Voronoi_volume_A3": 10.6, "Bader_charge_e": -1.78}, "over_the_lowest_form_eV": {"r²SCAN": 1.35}}, {"form": "N", "O": {"height_A": 4.35, "neighbours_A": {"Al": [1.82, 1.83, 1.84], "Sc": [2.11]}, "next_atom_beyond_those_A": 3.18, "Voronoi_volume_A3": 10.5, "Bader_charge_e": -1.87}, "over_the_lowest_form_eV": {"r²SCAN": 1.41}}, {"form": "O", "O": {"height_A": 3.78, "neighbours_A": {"Al": [1.83, 1.84, 1.84], "Sc": [2.07]}, "next_atom_beyond_those_A": 3.11, "Voronoi_volume_A3": 10.4, "Bader_charge_e": -1.87}, "over_the_lowest_form_eV": {"r²SCAN": 1.43}}], "main_hops": [{"hop": 1, "between_forms": ["C", "F"], "atoms_that_move_A": [["O", 1.62]], "O_at_the_top": {"height_A": 2.17, "neighbours_A": {"Al": [1.8, 2.29], "Sc": [2.06, 2.2]}, "next_atom_beyond_those_A": 2.68, "Voronoi_volume_A3": 11.7}, "top_over_its_two_ends_eV": {"r²SCAN": [0.52, 0.22]}, "top_over_the_lowest_form_eV": {"r²SCAN": 1.08}}, {"hop": 2, "between_forms": ["E", "B"], "atoms_that_move_A": [["O", 1.74]], "O_at_the_top": {"height_A": 1.2, "neighbours_A": {"Al": [1.82, 2.33], "Sc": [2.09, 2.24]}, "next_atom_beyond_those_A": 2.6, "Voronoi_volume_A3": 11.9}, "top_over_its_two_ends_eV": {"r²SCAN": [0.35, 0.67]}, "top_over_the_lowest_form_eV": {"r²SCAN": 1.18}}, {"hop": 3, "between_forms": ["E", "G"], "atoms_that_move_A": [["O", 1.29]], "O_at_the_top": {"height_A": 1.16, "neighbours_A": {"Al": [1.78], "Sc": [2.02, 2.14]}, "next_atom_beyond_those_A": 2.63, "Voronoi_volume_A3": 12.8}, "top_over_its_two_ends_eV": {"r²SCAN": [0.39, 0.29]}, "top_over_the_lowest_form_eV": {"r²SCAN": 1.21}}, {"hop": 4, "between_forms": ["D", "I"], "atoms_that_move_A": [["O", 2.0]], "O_at_the_top": {"height_A": 0.5, "neighbours_A": {"Al": [1.74, 1.78], "Sc": [2.02]}, "next_atom_beyond_those_A": 2.88, "Voronoi_volume_A3": 12.3, "Bader_charge_e": -1.73}, "top_over_its_two_ends_eV": {"r²SCAN": [0.43, 0.29]}, "top_over_the_lowest_form_eV": {"r²SCAN": 1.26}}, {"hop": 5, "between_forms": ["M", "N"], "atoms_that_move_A": [["O", 1.31]], "O_at_the_top": {"height_A": 4.48, "neighbours_A": {"Al": [1.78, 1.78]}, "next_atom_beyond_those_A": 2.14, "Voronoi_volume_A3": 10.6, "Bader_charge_e": -1.84}, "top_over_its_two_ends_eV": {"r²SCAN": [0.3, 0.24]}, "top_over_the_lowest_form_eV": {"r²SCAN": 1.65}}, {"hop": 6, "between_forms": ["J", "H"], "atoms_that_move_A": [["O", 1.84]], "O_at_the_top": {"height_A": 2.15, "neighbours_A": {"Al": [1.75, 1.75], "Sc": [2.1]}, "next_atom_beyond_those_A": 2.56, "Voronoi_volume_A3": 11.5}, "top_over_its_two_ends_eV": {"r²SCAN": [0.58, 0.71]}, "top_over_the_lowest_form_eV": {"r²SCAN": 1.66}}, {"hop": 7, "between_forms": ["K", "J"], "atoms_that_move_A": [["O", 2.12]], "O_at_the_top": {"height_A": 3.6, "neighbours_A": {"Al": [1.84, 2.06, 2.2], "Sc": [2.09, 2.1]}, "next_atom_beyond_those_A": 3.0, "Voronoi_volume_A3": 10.3}, "top_over_its_two_ends_eV": {"r²SCAN": [0.55, 0.59]}, "top_over_the_lowest_form_eV": {"r²SCAN": 1.67}}, {"hop": 8, "between_forms": ["O", "L"], "atoms_that_move_A": [["O", 1.58]], "O_at_the_top": {"height_A": 3.67, "neighbours_A": {"Al": [1.77, 1.78, 2.28], "Sc": [2.09]}, "next_atom_beyond_those_A": 2.73, "Voronoi_volume_A3": 10.6}, "top_over_its_two_ends_eV": {"r²SCAN": [0.27, 0.37]}, "top_over_the_lowest_form_eV": {"r²SCAN": 1.7}}], "lowest_route_along_[1-10]": {"hops_in_a_repeat": 14, "repeat_A": {"[1-10]": 11.56, "[11-1]": 0.0}, "highest_hop": 4, "migration_barrier_eV": {"r²SCAN": 1.26, "PBEsol": 1.21, "RPBE": 1.11}}, "lowest_route_along_[11-1]": {"hops_in_a_repeat": 11, "repeat_A": {"[1-10]": 0.0, "[11-1]": 7.08}, "highest_hop": 8, "migration_barrier_eV": {"r²SCAN": 1.7, "PBEsol": 1.57, "RPBE": 1.51}}}], "result": {"in the perfect crystal": {"migration_barrier_eV": {"r²SCAN": 0.59, "PBEsol": 0.43, "RPBE": 0.52}}, "along [1-10]": {"migration_barrier_eV": {"r²SCAN": 1.26, "PBEsol": 1.21, "RPBE": 1.11}}, "along [11-1]": {"migration_barrier_eV": {"r²SCAN": 1.7, "PBEsol": 1.57, "RPBE": 1.51}}, "segregation_energy_eV_negative_if_bound": {"r²SCAN": -1.23, "PBEsol": -1.12, "RPBE": -1.04}, "easiest_top_over_the_lowest_state_in_the_perfect_crystal_eV": {"r²SCAN": 0.03, "PBEsol": 0.09, "RPBE": 0.07}, "easiest_direction_less_the_perfect_crystal_eV": {"r²SCAN": 0.67, "PBEsol": 0.78, "RPBE": 0.59}, "agreement": "The methods agree on the sign. In r²SCAN, PBEsol and RPBE the migration barrier is higher along the boundary. They span 0.19 eV, or 24% of the largest.", "with_the_segregation_energy_counted": {"about": "That difference plus the segregation energy is the change in the activation energy of the flux that this defect carries, while it's dilute and in equilibrium with the perfect crystal. A strongly bound one soon fills its sites, and then gains less. Another defect may carry more.", "easiest_direction_less_the_perfect_crystal_eV": {"r²SCAN": -0.56, "PBEsol": -0.34, "RPBE": -0.45}, "agreement": "The methods agree on the sign. In r²SCAN, PBEsol and RPBE that flux has a lower activation energy along the boundary. They span 0.22 eV, or 39% of the largest."}, "log10_rates": {"about": "The common logarithm of (kT/h) exp(−E/kT), per second, with that migration barrier as E. The prefactor is assumed, and entropies and correlation are left out, so it may be off by a few powers of ten. It's for a defect that is already there.", "at_100_C": {"easiest direction": {"r²SCAN": -4.1, "PBEsol": -3.5, "RPBE": -2.1, "spread": 2.0}, "perfect crystal": {"r²SCAN": 4.9, "PBEsol": 7.1, "RPBE": 5.9, "spread": 2.2}}, "at_400_C": {"easiest direction": {"r²SCAN": 3.7, "PBEsol": 4.1, "RPBE": 4.8, "spread": 1.1}, "perfect crystal": {"r²SCAN": 8.7, "PBEsol": 9.9, "RPBE": 9.3, "spread": 1.2}}}}, "structures": {"of": "O as an interstitial, at the boundary, relaxed in r²SCAN", "cell_A": [[11.5587, 7.0782, 0.0], [-11.5587, 7.0782, 0.0], [0.0, 0.0, 25.6101]], "boundary_at_z_A": 12.81, "symbols": "Sc Al Al Al Al Sc Sc Al Al Al Al Al Sc Sc Al Al Al Al Al Al Sc Al Al Al Al Sc Sc Al Al Al Al Al Sc Sc Al Al Al Al Al Al Al Al Sc Sc Al Al Al Al Al Al Sc Sc Al Al Al Al Sc Al Al Sc Al Al Al Al Al Al Sc Sc Al Al Al Al Sc Al Al Sc Al Al Al Al Sc Sc Al Al Al Al Al Al Sc Al Al Al Al Sc Sc Al Al Al Al Al Al Al Sc Sc Al Al Al Al Al Al Sc Sc Al Al Al Al Sc Al Al Sc Al Al Al Al Al Al Sc Sc Al Al Al Al Sc Al Al Sc Al Al Al Al Al Al Sc Sc Al Al Al Al Al Al Sc Sc Al Al Al Al Sc Al Al Sc Al Al Al Al Al Al Sc Sc Al Al Al Al Sc Al Al Sc Al Al Al Al Sc Sc Al Al Al Al Al Al Sc Al Al Al Al Sc Sc Al Al Al Al Al Al Al Sc Sc Al Al Al Al Al Al Sc Sc Al Al Al Al Sc Al Al Sc Al Al Al Al Al Al Sc Sc Al Al Al Al Sc Al Al Sc Al Al Al Al O", "lowest_form_A": [[0.0, 2.24, 0.12], [4.39, 4.61, 0.35], [7.17, 4.61, 0.35], [1.48, 4.7, 0.42], [10.07, 4.7, 0.42], [2.96, 2.21, 0.86], [8.6, 2.21, 0.86], [5.78, 2.12, 0.87], [1.39, 7.02, 1.83], [10.17, 7.02, 1.83], [7.18, 6.94, 1.86], [4.37, 6.94, 1.86], [2.88, 4.8, 23.65], [8.68, 4.8, 23.65], [5.78, 4.84, 23.7], [0.0, 4.73, 23.75], [10.0, 0.05, 24.72], [7.21, 0.09, 24.72], [4.35, 0.09, 24.72], [1.56, 0.05, 24.72], [0.0, 9.32, 0.12], [4.39, 11.69, 0.35], [7.17, 11.69, 0.35], [1.48, 11.78, 0.42], [10.07, 11.78, 0.42], [2.96, 9.29, 0.86], [8.6, 9.29, 0.86], [5.78, 9.2, 0.87], [1.39, 14.1, 1.83], [10.17, 14.1, 1.83], [7.18, 14.02, 1.86], [4.37, 14.02, 1.86], [2.88, 11.88, 23.65], [8.68, 11.88, 23.65], [5.78, 11.91, 23.7], [0.0, 11.81, 23.75], [10.0, 7.13, 24.72], [7.21, 7.17, 24.72], [4.35, 7.17, 24.72], [1.56, 7.13, 24.72], [8.66, 4.57, 2.74], [2.9, 4.57, 2.74], [5.78, 4.56, 2.77], [0.0, 4.62, 2.78], [1.42, 2.22, 3.41], [10.13, 2.22, 3.4], [7.22, 2.2, 3.47], [4.33, 2.2, 3.47], [-0.0, 6.98, 4.35], [5.78, 6.96, 4.35], [8.67, 6.96, 4.35], [2.88, 6.96, 4.35], [1.44, 4.62, 5.22], [10.11, 4.62, 5.2], [7.22, 4.61, 5.22], [4.33, 4.61, 5.22], [-0.0, 2.26, 5.97], [8.67, 2.25, 5.98], [2.88, 2.25, 5.98], [5.78, 2.24, 5.99], [4.32, 6.95, 6.86], [7.22, 6.96, 6.85], [10.11, 6.97, 6.85], [1.44, 6.96, 6.86], [-0.0, 4.61, 7.75], [5.77, 4.59, 7.75], [2.89, 4.6, 7.76], [8.65, 4.61, 7.73], [7.22, 2.22, 8.47], [4.33, 2.22, 8.47], [10.12, 2.24, 8.46], [1.43, 2.24, 8.48], [5.77, 6.95, 9.33], [8.64, 6.96, 9.36], [2.9, 6.96, 9.38], [-0.0, 6.97, 9.4], [1.49, 4.69, 10.38], [10.05, 4.67, 10.27], [7.19, 4.66, 10.44], [4.36, 4.66, 10.48], [8.68, 2.28, 10.85], [2.89, 2.26, 10.85], [5.78, 2.24, 10.9], [-0.01, 2.33, 10.94], [1.56, 7.04, 11.91], [4.34, 6.99, 11.92], [7.19, 6.97, 11.91], [9.94, 7.02, 11.88], [-0.0, 4.84, 12.92], [7.18, 2.46, 13.16], [4.39, 2.46, 13.18], [10.06, 2.36, 13.23], [1.49, 2.42, 13.22], [8.62, 4.86, 13.69], [2.96, 4.87, 13.67], [5.79, 4.96, 13.68], [10.18, 0.05, 14.63], [1.44, 0.16, 14.78], [4.42, 0.13, 14.7], [7.2, 0.13, 14.67], [2.92, 2.51, 15.56], [8.67, 2.52, 15.56], [5.8, 2.52, 15.59], [-0.0, 2.46, 15.58], [10.16, 4.87, 16.25], [1.43, 4.86, 16.21], [4.34, 4.88, 16.28], [7.23, 4.88, 16.29], [-0.0, 0.09, 17.18], [5.8, 0.12, 17.18], [2.9, 0.1, 17.19], [8.68, 0.12, 17.17], [10.12, 2.46, 18.04], [1.45, 2.45, 18.03], [4.34, 2.47, 18.04], [7.24, 2.47, 18.04], [0.01, 4.82, 18.78], [2.89, 4.83, 18.8], [8.68, 4.83, 18.81], [5.78, 4.84, 18.81], [7.24, 0.13, 19.67], [4.34, 0.13, 19.68], [1.44, 0.12, 19.69], [10.13, 0.12, 19.68], [0.0, 2.46, 20.56], [5.78, 2.49, 20.57], [8.67, 2.48, 20.58], [2.9, 2.47, 20.57], [4.33, 4.86, 21.28], [7.23, 4.86, 21.28], [1.43, 4.84, 21.29], [10.13, 4.84, 21.3], [5.78, 0.13, 22.15], [2.91, 0.13, 22.2], [8.66, 0.13, 22.19], [0.0, 0.1, 22.22], [10.06, 2.38, 23.19], [1.5, 2.38, 23.18], [4.36, 2.42, 23.3], [7.2, 2.42, 23.3], [8.66, 11.65, 2.74], [2.9, 11.65, 2.74], [5.78, 11.64, 2.77], [-0.0, 11.69, 2.77], [1.42, 9.3, 3.4], [10.14, 9.3, 3.41], [7.22, 9.28, 3.47], [4.34, 9.28, 3.46], [-0.0, 14.06, 4.34], [5.78, 14.04, 4.35], [8.68, 14.04, 4.35], [2.88, 14.04, 4.35], [1.44, 11.69, 5.2], [10.11, 11.7, 5.22], [7.23, 11.69, 5.22], [4.34, 11.69, 5.21], [-0.0, 9.33, 5.96], [8.67, 9.33, 5.98], [2.88, 9.32, 5.98], [5.77, 9.32, 5.99], [4.33, 14.04, 6.84], [7.23, 14.03, 6.85], [10.12, 14.04, 6.86], [1.44, 14.04, 6.84], [-0.01, 11.69, 7.7], [5.78, 11.67, 7.74], [2.9, 11.68, 7.7], [8.66, 11.68, 7.76], [7.22, 9.3, 8.47], [4.32, 9.3, 8.47], [10.12, 9.32, 8.47], [1.43, 9.32, 8.46], [5.78, 14.03, 9.33], [8.65, 14.03, 9.38], [2.91, 14.02, 9.34], [-0.02, 14.04, 9.37], [1.45, 11.73, 10.2], [10.06, 11.77, 10.37], [7.19, 11.74, 10.47], [4.33, 11.75, 10.43], [8.66, 9.35, 10.84], [2.87, 9.38, 10.85], [5.76, 9.33, 10.89], [-0.01, 9.4, 10.93], [1.52, 14.18, 11.75], [4.38, 14.06, 11.91], [7.21, 14.06, 11.92], [9.99, 14.11, 11.91], [-0.01, 11.83, 12.76], [7.17, 9.53, 13.16], [4.4, 9.53, 13.16], [10.09, 9.44, 13.2], [1.49, 9.46, 13.23], [8.61, 11.94, 13.67], [2.97, 11.91, 13.75], [5.8, 12.03, 13.69], [10.12, 7.15, 14.65], [1.4, 7.14, 14.64], [4.38, 7.21, 14.67], [7.19, 7.21, 14.68], [2.91, 9.57, 15.57], [8.66, 9.58, 15.55], [5.78, 9.6, 15.59], [0.01, 9.57, 15.58], [10.14, 11.94, 16.22], [1.47, 11.9, 16.37], [4.36, 11.95, 16.32], [7.24, 11.95, 16.29], [0.01, 7.18, 17.16], [5.78, 7.2, 17.17], [2.89, 7.19, 17.17], [8.68, 7.19, 17.18], [10.12, 9.53, 18.04], [1.45, 9.53, 18.05], [4.34, 9.55, 18.05], [7.23, 9.55, 18.04], [-0.01, 11.9, 18.83], [2.89, 11.9, 18.82], [8.69, 11.91, 18.8], [5.79, 11.92, 18.82], [7.23, 7.21, 19.68], [4.33, 7.2, 19.67], [1.44, 7.19, 19.68], [10.12, 7.2, 19.69], [0.0, 9.54, 20.57], [5.78, 9.57, 20.57], [8.67, 9.55, 20.58], [2.9, 9.55, 20.58], [4.34, 11.94, 21.29], [7.24, 11.94, 21.28], [1.44, 11.91, 21.3], [10.13, 11.92, 21.29], [5.78, 7.21, 22.15], [2.9, 7.2, 22.2], [8.66, 7.21, 22.2], [0.0, 7.18, 22.22], [10.06, 9.46, 23.18], [1.5, 9.46, 23.19], [4.36, 9.49, 23.3], [7.2, 9.5, 23.3], [1.39, -0.9, 13.31]], "top_of_the_easiest_route_A": [[0.0, 2.24, 0.12], [4.39, 4.61, 0.35], [7.17, 4.61, 0.35], [1.48, 4.7, 0.42], [10.07, 4.7, 0.42], [2.96, 2.21, 0.86], [8.6, 2.21, 0.86], [5.78, 2.12, 0.87], [1.39, 7.02, 1.83], [10.17, 7.02, 1.83], [7.18, 6.94, 1.86], [4.37, 6.94, 1.86], [2.88, 4.8, 23.65], [8.68, 4.8, 23.65], [5.78, 4.84, 23.7], [0.0, 4.73, 23.75], [10.0, 0.05, 24.72], [7.21, 0.09, 24.72], [4.35, 0.09, 24.72], [1.56, 0.05, 24.72], [0.0, 9.32, 0.12], [4.39, 11.69, 0.35], [7.17, 11.69, 0.35], [1.48, 11.78, 0.42], [10.07, 11.78, 0.42], [2.96, 9.29, 0.86], [8.6, 9.29, 0.86], [5.78, 9.2, 0.87], [1.39, 14.1, 1.83], [10.17, 14.1, 1.83], [7.18, 14.02, 1.86], [4.37, 14.02, 1.86], [2.88, 11.88, 23.65], [8.68, 11.88, 23.65], [5.78, 11.91, 23.7], [0.0, 11.81, 23.75], [10.0, 7.13, 24.72], [7.21, 7.17, 24.72], [4.35, 7.17, 24.72], [1.56, 7.13, 24.72], [8.66, 4.57, 2.74], [2.9, 4.57, 2.74], [5.78, 4.56, 2.77], [-0.0, 4.61, 2.78], [1.42, 2.22, 3.4], [10.14, 2.22, 3.4], [7.22, 2.2, 3.46], [4.34, 2.19, 3.46], [-0.0, 6.98, 4.34], [5.78, 6.96, 4.35], [8.68, 6.96, 4.35], [2.88, 6.96, 4.35], [1.44, 4.61, 5.21], [10.12, 4.61, 5.22], [7.23, 4.6, 5.22], [4.34, 4.6, 5.22], [-0.0, 2.25, 5.96], [8.68, 2.24, 5.98], [2.88, 2.24, 5.97], [5.78, 2.22, 5.98], [4.33, 6.95, 6.84], [7.23, 6.94, 6.85], [10.12, 6.96, 6.86], [1.44, 6.96, 6.86], [-0.01, 4.61, 7.74], [5.78, 4.58, 7.72], [2.88, 4.6, 7.71], [8.67, 4.6, 7.75], [7.22, 2.21, 8.46], [4.33, 2.2, 8.44], [10.13, 2.23, 8.47], [1.42, 2.23, 8.45], [5.78, 6.93, 9.33], [8.66, 6.94, 9.38], [2.9, 6.94, 9.35], [0.0, 6.97, 9.4], [1.5, 4.68, 10.35], [10.08, 4.69, 10.36], [7.2, 4.64, 10.43], [4.36, 4.61, 10.27], [8.68, 2.27, 10.83], [2.86, 2.23, 10.79], [5.76, 2.24, 10.88], [-0.01, 2.34, 10.94], [1.56, 7.02, 11.92], [4.33, 7.01, 11.88], [7.24, 6.97, 11.91], [10.02, 7.02, 11.92], [0.0, 4.83, 12.92], [7.27, 2.43, 13.16], [4.29, 2.31, 13.13], [10.09, 2.37, 13.22], [1.5, 2.38, 13.22], [8.66, 4.86, 13.7], [2.98, 4.87, 13.73], [5.95, 5.21, 13.72], [10.18, 0.06, 14.64], [1.4, 0.07, 14.64], [4.38, 0.13, 14.7], [7.19, 0.14, 14.68], [2.88, 2.49, 15.58], [8.68, 2.52, 15.57], [5.78, 2.54, 15.57], [-0.0, 2.48, 15.59], [10.14, 4.87, 16.24], [1.42, 4.87, 16.26], [4.32, 4.89, 16.38], [7.22, 4.9, 16.29], [0.01, 0.11, 17.17], [5.78, 0.14, 17.16], [2.88, 0.11, 17.19], [8.68, 0.12, 17.17], [10.12, 2.47, 18.04], [1.45, 2.47, 18.04], [4.34, 2.47, 18.05], [7.23, 2.48, 18.04], [-0.0, 4.84, 18.8], [2.88, 4.84, 18.81], [8.68, 4.83, 18.81], [5.79, 4.86, 18.83], [7.23, 0.14, 19.67], [4.33, 0.14, 19.68], [1.44, 0.12, 19.69], [10.12, 0.13, 19.68], [0.0, 2.47, 20.57], [5.78, 2.5, 20.57], [8.66, 2.48, 20.58], [2.89, 2.48, 20.58], [4.33, 4.87, 21.29], [7.23, 4.87, 21.29], [1.43, 4.84, 21.3], [10.13, 4.84, 21.29], [5.78, 0.14, 22.15], [2.9, 0.13, 22.2], [8.66, 0.13, 22.2], [0.0, 0.1, 22.22], [10.06, 2.39, 23.18], [1.5, 2.39, 23.19], [4.36, 2.42, 23.3], [7.2, 2.42, 23.3], [8.66, 11.65, 2.74], [2.9, 11.64, 2.74], [5.78, 11.64, 2.77], [0.0, 11.69, 2.77], [1.42, 9.3, 3.41], [10.13, 9.29, 3.4], [7.22, 9.28, 3.47], [4.34, 9.27, 3.46], [0.0, 14.05, 4.34], [5.78, 14.03, 4.35], [8.67, 14.04, 4.35], [2.88, 14.04, 4.35], [1.45, 11.69, 5.21], [10.11, 11.69, 5.22], [7.23, 11.68, 5.22], [4.33, 11.68, 5.22], [0.0, 9.33, 5.97], [8.68, 9.32, 5.98], [2.88, 9.32, 5.98], [5.78, 9.31, 5.99], [4.33, 14.02, 6.84], [7.23, 14.02, 6.85], [10.12, 14.03, 6.86], [1.44, 14.03, 6.85], [0.0, 11.69, 7.74], [5.78, 11.65, 7.74], [2.89, 11.67, 7.75], [8.66, 11.67, 7.76], [7.23, 9.28, 8.47], [4.33, 9.28, 8.46], [10.12, 9.31, 8.47], [1.43, 9.31, 8.47], [5.78, 14.01, 9.32], [8.66, 14.02, 9.38], [2.91, 14.01, 9.36], [0.01, 14.05, 9.4], [1.5, 11.76, 10.36], [10.06, 11.76, 10.36], [7.21, 11.73, 10.48], [4.36, 11.7, 10.43], [8.67, 9.33, 10.85], [2.88, 9.33, 10.84], [5.78, 9.3, 10.89], [0.01, 9.41, 10.95], [1.57, 14.1, 11.92], [4.36, 13.99, 11.88], [7.21, 14.06, 11.91], [10.0, 14.1, 11.91], [0.02, 11.91, 12.92], [7.16, 9.56, 13.16], [4.39, 9.56, 13.16], [10.07, 9.46, 13.23], [1.5, 9.46, 13.22], [8.61, 11.95, 13.68], [2.96, 11.96, 13.68], [5.78, 12.05, 13.68], [10.2, 7.14, 14.65], [1.39, 7.15, 14.65], [4.39, 7.25, 14.69], [7.26, 7.3, 14.71], [2.9, 9.6, 15.56], [8.67, 9.61, 15.57], [5.78, 9.62, 15.6], [0.01, 9.56, 15.59], [10.14, 11.95, 16.23], [1.43, 11.95, 16.23], [4.34, 11.96, 16.29], [7.23, 11.97, 16.29], [0.0, 7.19, 17.17], [5.79, 7.22, 17.19], [2.88, 7.21, 17.19], [8.69, 7.2, 17.19], [10.12, 9.55, 18.04], [1.44, 9.55, 18.04], [4.34, 9.56, 18.05], [7.23, 9.56, 18.05], [0.01, 11.91, 18.79], [2.88, 11.91, 18.81], [8.68, 11.92, 18.8], [5.78, 11.94, 18.81], [7.24, 7.22, 19.68], [4.33, 7.22, 19.68], [1.44, 7.2, 19.69], [10.12, 7.2, 19.69], [0.0, 9.55, 20.56], [5.78, 9.58, 20.57], [8.67, 9.56, 20.58], [2.89, 9.56, 20.58], [4.33, 11.95, 21.28], [7.23, 11.95, 21.28], [1.43, 11.92, 21.29], [10.12, 11.92, 21.29], [5.78, 7.22, 22.15], [2.9, 7.21, 22.2], [8.66, 7.21, 22.2], [0.0, 7.18, 22.22], [10.06, 9.46, 23.19], [1.49, 9.46, 23.19], [4.36, 9.5, 23.3], [7.2, 9.5, 23.3], [4.76, 4.02, 13.3]]}, "run_times": ["search for forms and paths on the learned potential PET-MAD (241 atoms): 16,136 s on 16 vCPUs (AMD EPYC).", "r²SCAN relaxations of forms, paths and saddles in the DFT code, 63 runs (241 atoms): 105 to 1,770 s each on 16 vCPUs (AMD EPYC, AMD EPYC 9755, Intel Xeon, Intel Xeon 6975P-C).", "search for forms and paths on the learned potential PET-MAD, 15 runs (109 to 241 atoms): 3 to 3,472 s each on 8 vCPUs (AMD EPYC, Intel Xeon).", "r²SCAN single point, with a search for lower electronic states, in the DFT code, 23 runs (241 atoms): 66 to 114 s each on one H100.", "PBEsol stresses of the perfect crystal, for its lattice, in the DFT code (4 atoms): 5 s on 16 vCPUs (AMD EPYC).", "PBEsol single point, with a search for lower electronic states, in the DFT code, 5 runs (241 atoms): 34 to 38 s each on one H100.", "RPBE stresses of the perfect crystal, for its lattice, in the DFT code (4 atoms): 5 s on 16 vCPUs (AMD EPYC).", "RPBE single point, with a search for lower electronic states, in the DFT code, 5 runs (241 atoms): 36 to 38 s each on one H100.", "r²SCAN single point, with a search for lower electronic states, in the DFT code (240 atoms): 58 s on one H200.", "PBEsol single point, with a search for lower electronic states, in the DFT code (240 atoms): 31 s on one H200.", "RPBE single point, with a search for lower electronic states, in the DFT code (240 atoms): 33 s on one H200.", "r²SCAN relaxations of forms, paths and saddles in the DFT code, 6 runs (109 atoms): 162 to 437 s each on 8 vCPUs (AMD EPYC, AMD EPYC 9755, Intel Xeon).", "r²SCAN single point, with a search for lower electronic states, in the DFT code, 5 runs (108 to 109 atoms): 304 to 815 s each on 8 vCPUs (AMD EPYC, Intel Xeon).", "PBEsol single point, with a search for lower electronic states, in the DFT code, 3 runs (108 to 109 atoms): 174 to 299 s each on 8 vCPUs (AMD EPYC, Intel Xeon).", "RPBE single point, with a search for lower electronic states, in the DFT code, 3 runs (108 to 109 atoms): 138 to 322 s each on 8 vCPUs (AMD EPYC, AMD EPYC 9755, Intel Xeon)."]}